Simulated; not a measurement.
{"material": "F-43m SiC(110) on C2/c Ta₂O₅(100)", "family": "junctions of semiconductors and insulators", "design": {"substrate": "Ta2O5", "film": "SiC", "fit": 1}, "method": "One abrupt interface between two stoichiometric slabs in vacuum, at 0 K, with the film strained to the substrate. Indices are on the axes of each space group's standard setting. Each crystal was relaxed beforehand in r²SCAN+rVV10 in VASP. The learned potential PET-MAD ranked its faces and endings, and with D3 chose the arrangement, and but for magnetic metals and some other magnets set the film's thinning and inner displacements and each slab's far face, which DFT holds as they are. r²SCAN+rVV10 in our DFT code (PAW, 480 eV, dipole correction) relaxed up to 6 Å on each side of the interface, and the same atoms of each slab alone, for up to three pairs of endings. The values are those of the pair with the highest work of separation less the cost of its two cuts, which is the potential's less what the bare slabs gain in DFT. Band edges are those of the unstrained bulk crystals in HSE06, plus any spin–orbit shift from r²SCAN in VASP, lined up by the atoms' potentials in each slab's middle, and followed to the interface along any field there.", "check_against_measurements": {"summary": "The valence offsets were compared with published measurements on 103 pairs, whatever face was measured, and the conduction offsets on 40, many of them derived from measured gaps. They were 0.91 and 0.93 eV off (root mean square). Half of the valence offsets were within 0.38 eV, but 19 missed by over 1 eV, and the worst by 3.9 eV. Sorted afterwards, those with a face that is said to be made neutral by a partly filled plane, or with a warning of a field, did no better than predicting no change, and those with a gap of over 6 eV were about 1.2 eV off. The work and the dipole are unchecked. About a fifth of the library was added after this comparison: most of its magnets, ordered alloys and semimetals, every crystal of over 24 atoms, and those with Pr, Nd or a noble gas.", "properties": {"valence offset": {"bar": "missed, with a mean error in a change of 0.92 eV, against a bar of 0.35 and 1.76 for predicting no change", "least_change_taken_as_resolved": "0.95 eV"}, "conduction offset": {"bar": "missed, with a mean error in a change of 0.70 eV, against a bar of 0.35 and 1.42 for predicting no change", "least_change_taken_as_resolved": "0.95 eV"}}}, "known_limit": "Our DFT code often warns that a k-mesh, which is shifted off Γ, lacks the crystal's symmetry. For 107 bulk crystals with that warning, the HSE06 gaps were within 0.1 eV of VASP's. Its effect on the slabs is untested.", "warnings": ["This is the B form of Ta₂O₅, which is made under pressure, and not the form of usual films.", "Nothing tests how far the two crystals would react in time, or whether this interface could be grown. Other faces, endings or oxygen contents can give very different values."], "caution": "Some of these results are doubtful; see the notes after them.", "substrate": {"formula": "Ta2O5", "space_group": "C2/c", "lattice_lengths_A": [12.798, 4.838, 5.511], "face": "(100)", "cells_in_the_ending": 1, "outer_planes_before_relaxing": "O₂, Ta₂ at 0.8 Å, O₂ at 1.2 Å, O₂ at 2.5 Å", "on_the_relaxed_bare_face": "each element's outermost atom lies at a depth of 0.0 Å for O and 0.8 Å for Ta", "hse06_gap_eV": 4.69, "r2scan_rvv10_gap_without_spin_orbit_coupling_eV": 3.68, "spin_orbit_coupling_included": true, "bare_ionisation_energy_eV": 8.86, "bare_electron_affinity_eV": 4.18}, "film": {"formula": "SiC", "space_group": "F-43m", "lattice_lengths_A": [4.35, 4.35, 4.35], "face": "(110)", "cells_in_the_ending": 1, "outer_planes_before_relaxing": "SiC, SiC at 1.5 Å", "on_the_relaxed_bare_face": "each element's outermost atom lies at a depth of 0.0 Å for C and 0.2 Å for Si", "note": "The lattice lengths are the unstrained crystal's, and the bare levels the strained film's.", "hse06_gap_eV": 2.22, "r2scan_rvv10_gap_without_spin_orbit_coupling_eV": 1.68, "spin_orbit_coupling_included": false, "bare_ionisation_energy_eV": 6.73, "bare_electron_affinity_eV": 4.51}, "fit": "6 cells of SiC(110) on 3 of Ta₂O₅(100), with [1-1-2] along [001], in 80.0 Å² and 270 atoms; the film is strained by +3.4% and −3.7% in the plane and +0.0% along its normal", "values": {"valence_offset_eV": 2.0, "conduction_offset_eV": -0.46, "work_of_separation_J_per_m2": 1.94, "shortest_distance_across_A": 1.43, "interface_dipole_eV": -0.13, "alignment": "straddling (type I), with the lower conduction edge in SiC and the higher valence edge in SiC"}, "standard_errors": {}, "definitions": {"valence_offset_eV": "The film's valence edge less the substrate's.", "conduction_offset_eV": "The film's conduction edge less the substrate's.", "work_of_separation_J_per_m2": "The energy to part the interface into two relaxed slabs, with the film still strained.", "shortest_distance_across_A": "The shortest distance between an atom of the substrate and one of the film.", "interface_dipole_eV": "How far joining raises the film's levels against the substrate's, from where a common vacuum level puts them."}, "search": ["the learned potential PET-MAD, with D3's dispersion, relaxed 32 placings, and has a work of separation of 2.21 J/m² for this one", "Ta₂O₅ ends, before relaxing and in one cell of its face, in O₂, Ta₂ at 0.8 Å, O₂ at 1.2 Å, O₂ at 2.5 Å", "SiC ends, before relaxing and in one cell of its face, in SiC, SiC at 1.5 Å"], "other_endings": [], "bonding": "shortest distance across 1.43 Å (C–O, the film's atom first); contacts within 1.17 times their covalent radii and 0.7 Å of both atoms' shortest: C–O 1.3 per nm² at 1.43 Å, Si–O 7.5 per nm² at 1.67–1.73 Å, C–Ta 6.3 per nm² at 2.18–2.49 Å", "structure": {"cell_A": [[0.0, 5.511, 0.0], [-14.513, 0.0, 0.0], [0.0, 0.0, 50.4]], "symbols": "O O Ta Ta O O O O O O Ta Ta O O O O Ta Ta O O O O O O Ta Ta O O O O Ta Ta O O O O O O Ta Ta O O O O Ta Ta O O O O O O Ta Ta O O O O Ta Ta O O O O O O Ta Ta O O O O Ta Ta O O O O O O Ta Ta O O O O Ta Ta O O O O O O Ta Ta O O O O Ta Ta O O O O O O Ta Ta O O O O Ta Ta O O O O O O Ta Ta O O Si C Si C Si C Si C Si C Si C Si C Si C Si C Si C Si C Si C Si C Si C Si C Si C Si C Si C Si C Si C Si C Si C Si C Si C Si C Si C Si C Si C Si C Si C Si C Si C Si C Si C Si C Si C Si C Si C Si C Si C Si C Si C Si C Si C Si C Si C Si C Si C Si C Si C Si C Si C Si C Si C Si C Si C Si C Si C Si C Si C Si C Si C Si C Si C Si C Si C Si C Si C Si C Si C Si C Si C", "substrate_atoms": 126, "positions_from_the_learned_potential_A": [[-9.54, 5.14, 7.38], [-4.99, 2.39, 7.38], [-8.6, 3.65, 8.19], [-5.92, 0.89, 8.19], [-7.41, 2.12, 8.2], [-7.12, 4.88, 8.2], [-5.33, 0.99, 9.98], [-9.18, 3.74, 9.99], [-6.98, 2.86, 11.32], [-7.54, 0.11, 11.32], [-6.03, 1.34, 11.72], [-8.48, 4.09, 11.72], [-5.19, 5.05, 12.53], [-9.33, 2.29, 12.53], [-6.91, 1.22, 13.64], [-7.6, 3.98, 13.64], [-6.07, 4.94, 14.45], [-8.44, 2.19, 14.45], [-5.11, 3.41, 14.84], [-9.4, 0.66, 14.84], [-7.72, 2.55, 16.18], [-6.8, 5.3, 16.18], [-9.4, 4.44, 17.53], [-5.11, 1.68, 17.53], [-8.44, 2.91, 17.92], [-6.07, 0.15, 17.92], [-7.6, 1.12, 18.73], [-6.91, 3.88, 18.73], [-9.35, 2.74, 19.91], [-5.16, 5.51, 19.81], [-8.47, 1.0, 20.72], [-5.96, 3.71, 20.52], [-7.23, 5.13, 21.45], [-7.04, 2.27, 20.9], [-5.4, 3.65, 22.34], [-9.1, 1.25, 22.47], [-6.52, 1.35, 23.43], [-7.87, 3.56, 23.46], [-6.39, 4.89, 23.43], [-8.3, 1.94, 24.17], [-5.56, 3.52, 24.8], [-7.8, 0.04, 24.89], [-4.7, 5.14, 7.38], [-0.15, 2.39, 7.38], [-3.76, 3.65, 8.19], [-1.08, 0.89, 8.19], [-2.57, 2.12, 8.2], [-2.28, 4.88, 8.2], [-0.5, 0.99, 9.98], [-4.35, 3.74, 9.99], [-2.14, 2.86, 11.32], [-2.7, 0.11, 11.32], [-1.19, 1.34, 11.72], [-3.64, 4.09, 11.72], [-0.35, 5.05, 12.53], [-4.49, 2.29, 12.53], [-2.07, 1.22, 13.64], [-2.77, 3.98, 13.64], [-1.23, 4.94, 14.45], [-3.61, 2.19, 14.45], [-0.27, 3.41, 14.84], [-4.56, 0.66, 14.84], [-2.88, 2.55, 16.18], [-1.96, 5.3, 16.18], [-4.56, 4.44, 17.53], [-0.27, 1.68, 17.53], [-3.61, 2.91, 17.92], [-1.23, 0.15, 17.92], [-2.77, 1.12, 18.73], [-2.07, 3.88, 18.73], [-4.45, 2.8, 19.79], [-0.42, 0.06, 19.91], [-3.56, 0.97, 20.54], [-1.18, 3.77, 20.72], [-2.84, 4.98, 21.42], [-2.08, 2.19, 21.03], [-0.89, 4.28, 22.52], [-4.43, 1.54, 22.03], [-2.81, 1.25, 24.67], [-3.15, 3.24, 23.55], [-2.48, 4.88, 23.7], [-4.59, 1.96, 23.88], [-0.47, 2.26, 25.04], [-4.48, 5.43, 23.7], [-14.38, 5.14, 7.38], [-9.82, 2.39, 7.38], [-13.44, 3.65, 8.19], [-10.76, 0.89, 8.19], [-12.24, 2.12, 8.2], [-11.96, 4.88, 8.2], [-10.17, 0.99, 9.98], [-14.02, 3.74, 9.99], [-11.81, 2.86, 11.32], [-12.37, 0.11, 11.32], [-10.87, 1.34, 11.72], [-13.32, 4.09, 11.72], [-10.02, 5.05, 12.53], [-14.17, 2.29, 12.53], [-11.75, 1.22, 13.64], [-12.44, 3.98, 13.64], [-10.91, 4.94, 14.45], [-13.28, 2.19, 14.45], [-9.95, 3.41, 14.84], [-14.24, 0.66, 14.84], [-12.55, 2.55, 16.18], [-11.63, 5.3, 16.18], [-14.24, 4.44, 17.53], [-9.95, 1.68, 17.53], [-13.28, 2.91, 17.92], [-10.91, 0.15, 17.92], [-12.44, 1.12, 18.73], [-11.75, 3.88, 18.73], [-14.15, 2.83, 19.93], [-9.95, 5.49, 19.92], [-13.33, 1.01, 20.66], [-10.9, 3.74, 20.66], [-12.41, 4.97, 21.04], [-11.81, 2.19, 21.05], [-10.31, 3.94, 22.51], [-13.98, 1.42, 22.44], [-12.05, 0.1, 23.82], [-12.65, 3.2, 24.76], [-11.09, 4.11, 24.22], [-13.78, 1.02, 24.29], [-10.19, 2.06, 24.85], [-0.56, 5.18, 24.75], [-5.98, 5.47, 42.78], [-5.28, 3.87, 43.02], [-5.87, 2.91, 41.55], [-5.28, 1.1, 41.51], [-5.87, 0.14, 39.94], [-5.29, 3.83, 39.97], [-5.86, 2.9, 38.43], [-5.29, 1.08, 38.42], [-5.86, 0.14, 36.89], [-5.29, 3.83, 36.89], [-5.86, 2.9, 35.35], [-5.29, 1.07, 35.35], [-5.86, 0.14, 33.82], [-5.29, 3.83, 33.82], [-5.86, 2.9, 32.28], [-5.29, 1.07, 32.28], [-5.86, 0.15, 30.73], [-5.3, 3.83, 30.74], [-5.86, 2.92, 29.21], [-5.3, 1.09, 29.17], [-5.86, 0.19, 27.58], [-5.31, 3.87, 27.66], [-5.96, 2.86, 26.28], [-5.2, 1.21, 26.1], [-8.4, 1.79, 42.78], [-7.69, 0.19, 43.02], [-8.29, 4.74, 41.55], [-7.7, 2.93, 41.51], [-8.28, 1.98, 39.94], [-7.71, 0.15, 39.97], [-8.28, 4.74, 38.43], [-7.7, 2.91, 38.42], [-8.28, 1.98, 36.89], [-7.71, 0.15, 36.89], [-8.28, 4.74, 35.35], [-7.71, 2.91, 35.35], [-8.28, 1.98, 33.82], [-7.71, 0.15, 33.82], [-8.28, 4.74, 32.28], [-7.71, 2.91, 32.28], [-8.27, 1.98, 30.74], [-7.7, 0.15, 30.75], [-8.25, 4.74, 29.22], [-7.7, 2.91, 29.2], [-8.32, 1.97, 27.68], [-7.72, 0.15, 27.66], [-8.35, 4.67, 26.2], [-7.79, 2.88, 26.14], [-13.24, 5.47, 42.78], [-12.53, 3.87, 43.02], [-13.12, 2.91, 41.55], [-12.53, 1.1, 41.51], [-13.12, 0.14, 39.94], [-12.55, 3.83, 39.97], [-13.12, 2.9, 38.43], [-12.54, 1.08, 38.42], [-13.12, 0.14, 36.89], [-12.55, 3.83, 36.89], [-13.12, 2.9, 35.35], [-12.55, 1.07, 35.35], [-13.12, 0.14, 33.82], [-12.55, 3.83, 33.82], [-13.12, 2.9, 32.28], [-12.55, 1.07, 32.28], [-13.13, 0.15, 30.76], [-12.54, 3.85, 30.77], [-13.11, 2.91, 29.27], [-12.54, 1.09, 29.25], [-13.12, 0.17, 27.73], [-12.5, 3.89, 27.75], [-13.07, 2.87, 26.39], [-12.61, 1.13, 26.23], [-10.82, 3.63, 42.78], [-10.11, 2.03, 43.02], [-10.7, 1.07, 41.55], [-10.12, 4.77, 41.51], [-10.7, 3.82, 39.94], [-10.13, 1.99, 39.97], [-10.7, 1.07, 38.43], [-10.12, 4.75, 38.42], [-10.7, 3.82, 36.89], [-10.13, 1.99, 36.89], [-10.7, 1.06, 35.35], [-10.13, 4.75, 35.35], [-10.7, 3.82, 33.82], [-10.13, 1.99, 33.82], [-10.7, 1.06, 32.28], [-10.13, 4.75, 32.28], [-10.69, 3.83, 30.74], [-10.11, 2.01, 30.75], [-10.7, 1.08, 29.23], [-10.1, 4.78, 29.2], [-10.68, 3.86, 27.68], [-10.16, 2.02, 27.68], [-10.78, 1.12, 26.16], [-10.19, 4.82, 26.04], [-1.14, 1.79, 42.78], [-0.44, 0.19, 43.02], [-1.03, 4.74, 41.55], [-0.44, 2.93, 41.51], [-1.03, 1.98, 39.94], [-0.45, 0.15, 39.97], [-1.02, 4.74, 38.43], [-0.45, 2.91, 38.42], [-1.03, 1.98, 36.89], [-0.45, 0.15, 36.89], [-1.03, 4.74, 35.35], [-0.45, 2.91, 35.35], [-1.03, 1.98, 33.82], [-0.45, 0.15, 33.82], [-1.03, 4.74, 32.28], [-0.45, 2.91, 32.28], [-1.04, 1.97, 30.76], [-0.46, 0.15, 30.75], [-1.04, 4.72, 29.24], [-0.43, 2.91, 29.24], [-1.03, 1.94, 27.76], [-0.43, 0.14, 27.72], [-1.05, 4.64, 26.31], [-0.36, 2.93, 26.31], [-3.56, 3.63, 42.78], [-2.86, 2.03, 43.02], [-3.45, 1.07, 41.55], [-2.86, 4.77, 41.51], [-3.45, 3.82, 39.94], [-2.87, 1.99, 39.97], [-3.44, 1.07, 38.43], [-2.87, 4.75, 38.42], [-3.45, 3.82, 36.89], [-2.87, 1.99, 36.89], [-3.45, 1.06, 35.35], [-2.87, 4.75, 35.35], [-3.45, 3.82, 33.82], [-2.87, 1.99, 33.82], [-3.45, 1.06, 32.28], [-2.87, 4.75, 32.28], [-3.45, 3.81, 30.74], [-2.88, 1.98, 30.72], [-3.46, 1.04, 29.2], [-2.88, 4.72, 29.18], [-3.46, 3.76, 27.6], [-2.85, 1.95, 27.67], [-3.4, 0.9, 26.24], [-2.83, 4.68, 26.11]], "relaxed_positions_A": [[-9.54, 5.14, 7.38], [-4.99, 2.39, 7.38], [-8.6, 3.65, 8.19], [-5.92, 0.89, 8.19], [-7.41, 2.12, 8.2], [-7.12, 4.88, 8.2], [-5.33, 0.99, 9.98], [-9.18, 3.74, 9.99], [-6.98, 2.86, 11.32], [-7.54, 0.11, 11.32], [-6.03, 1.34, 11.72], [-8.48, 4.09, 11.72], [-5.19, 5.05, 12.53], [-9.33, 2.29, 12.53], [-6.91, 1.22, 13.64], [-7.6, 3.98, 13.64], [-6.07, 4.94, 14.45], [-8.44, 2.19, 14.45], [-5.11, 3.41, 14.84], [-9.4, 0.66, 14.84], [-7.72, 2.55, 16.18], [-6.8, 5.3, 16.18], [-9.4, 4.44, 17.53], [-5.11, 1.68, 17.53], [-8.44, 2.91, 17.92], [-6.07, 0.15, 17.92], [-7.6, 1.12, 18.73], [-6.91, 3.88, 18.73], [-9.35, 2.78, 19.88], [-5.21, 5.55, 19.79], [-8.49, 1.05, 20.74], [-5.97, 3.77, 20.56], [-7.24, 5.16, 21.47], [-7.06, 2.33, 20.92], [-5.37, 3.68, 22.36], [-9.12, 1.26, 22.49], [-6.51, 1.36, 23.49], [-7.87, 3.57, 23.49], [-6.41, 4.89, 23.47], [-8.3, 1.94, 24.18], [-5.53, 3.51, 24.84], [-7.75, 0.04, 24.96], [-4.7, 5.14, 7.38], [-0.15, 2.39, 7.38], [-3.76, 3.65, 8.19], [-1.08, 0.89, 8.19], [-2.57, 2.12, 8.2], [-2.28, 4.88, 8.2], [-0.5, 0.99, 9.98], [-4.35, 3.74, 9.99], [-2.14, 2.86, 11.32], [-2.7, 0.11, 11.32], [-1.19, 1.34, 11.72], [-3.64, 4.09, 11.72], [-0.35, 5.05, 12.53], [-4.49, 2.29, 12.53], [-2.07, 1.22, 13.64], [-2.77, 3.98, 13.64], [-1.23, 4.94, 14.45], [-3.61, 2.19, 14.45], [-0.27, 3.41, 14.84], [-4.56, 0.66, 14.84], [-2.88, 2.55, 16.18], [-1.96, 5.3, 16.18], [-4.56, 4.44, 17.53], [-0.27, 1.68, 17.53], [-3.61, 2.91, 17.92], [-1.23, 0.15, 17.92], [-2.77, 1.12, 18.73], [-2.07, 3.88, 18.73], [-4.47, 2.81, 19.78], [-0.4, 0.06, 19.88], [-3.59, 1.01, 20.54], [-1.22, 3.81, 20.76], [-2.89, 4.9, 21.04], [-2.09, 2.19, 21.06], [-1.03, 4.41, 22.53], [-4.45, 1.47, 22.08], [-2.84, 1.33, 24.8], [-3.16, 3.25, 23.54], [-2.51, 4.87, 23.93], [-4.58, 1.96, 23.91], [-0.49, 2.26, 25.12], [-4.42, 5.43, 23.79], [-14.38, 5.14, 7.38], [-9.82, 2.39, 7.38], [-13.44, 3.65, 8.19], [-10.76, 0.89, 8.19], [-12.24, 2.12, 8.2], [-11.96, 4.88, 8.2], [-10.17, 0.99, 9.98], [-14.02, 3.74, 9.99], [-11.81, 2.86, 11.32], [-12.37, 0.11, 11.32], [-10.87, 1.34, 11.72], [-13.32, 4.09, 11.72], [-10.02, 5.05, 12.53], [-14.17, 2.29, 12.53], [-11.75, 1.22, 13.64], [-12.44, 3.98, 13.64], [-10.91, 4.94, 14.45], [-13.28, 2.19, 14.45], [-9.95, 3.41, 14.84], [-14.24, 0.66, 14.84], [-12.55, 2.55, 16.18], [-11.63, 5.3, 16.18], [-14.24, 4.44, 17.53], [-9.95, 1.68, 17.53], [-13.28, 2.91, 17.92], [-10.91, 0.15, 17.92], [-12.44, 1.12, 18.73], [-11.75, 3.88, 18.73], [-14.17, 2.84, 19.9], [-9.96, 5.52, 19.89], [-13.35, 1.06, 20.67], [-10.89, 3.78, 20.69], [-12.4, 5.01, 21.05], [-11.83, 2.23, 21.04], [-10.32, 3.95, 22.54], [-13.99, 1.44, 22.46], [-12.12, 0.01, 23.9], [-12.66, 3.12, 24.78], [-11.06, 4.04, 24.27], [-13.74, 1.06, 24.31], [-10.21, 2.01, 24.9], [-0.52, 5.19, 24.84], [-5.97, 5.47, 42.88], [-5.26, 3.87, 43.12], [-5.85, 2.91, 41.65], [-5.26, 1.1, 41.61], [-5.85, 0.15, 40.04], [-5.28, 3.83, 40.07], [-5.85, 2.91, 38.53], [-5.27, 1.08, 38.52], [-5.85, 0.15, 36.99], [-5.27, 3.83, 36.99], [-5.85, 2.9, 35.45], [-5.27, 1.08, 35.45], [-5.85, 0.15, 33.91], [-5.27, 3.83, 33.91], [-5.85, 2.9, 32.38], [-5.27, 1.08, 32.38], [-5.85, 0.16, 30.82], [-5.28, 3.83, 30.83], [-5.86, 2.92, 29.29], [-5.29, 1.08, 29.26], [-5.85, 0.19, 27.66], [-5.29, 3.87, 27.74], [-5.95, 2.86, 26.33], [-5.2, 1.2, 26.2], [-8.39, 1.8, 42.88], [-7.68, 0.2, 43.12], [-8.27, 4.75, 41.65], [-7.68, 2.94, 41.61], [-8.27, 1.98, 40.04], [-7.7, 0.16, 40.07], [-8.26, 4.74, 38.53], [-7.69, 2.92, 38.52], [-8.27, 1.99, 36.99], [-7.69, 0.16, 36.99], [-8.27, 4.74, 35.45], [-7.69, 2.91, 35.45], [-8.27, 1.99, 33.91], [-7.69, 0.16, 33.91], [-8.27, 4.74, 32.38], [-7.69, 2.91, 32.38], [-8.26, 1.99, 30.84], [-7.69, 0.16, 30.83], [-8.25, 4.74, 29.3], [-7.7, 2.91, 29.29], [-8.3, 1.97, 27.74], [-7.71, 0.15, 27.73], [-8.33, 4.67, 26.26], [-7.78, 2.89, 26.21], [-13.22, 5.47, 42.88], [-12.52, 3.87, 43.12], [-13.11, 2.91, 41.65], [-12.52, 1.1, 41.61], [-13.11, 0.15, 40.04], [-12.53, 3.83, 40.07], [-13.1, 2.91, 38.53], [-12.53, 1.08, 38.52], [-13.11, 0.15, 36.99], [-12.53, 3.83, 36.99], [-13.11, 2.9, 35.45], [-12.53, 1.08, 35.45], [-13.11, 0.15, 33.91], [-12.53, 3.83, 33.91], [-13.11, 2.9, 32.38], [-12.53, 1.08, 32.38], [-13.11, 0.15, 30.86], [-12.52, 3.84, 30.85], [-13.09, 2.91, 29.35], [-12.53, 1.09, 29.34], [-13.1, 0.16, 27.81], [-12.49, 3.89, 27.82], [-13.06, 2.85, 26.44], [-12.6, 1.1, 26.31], [-10.8, 3.63, 42.88], [-10.1, 2.03, 43.12], [-10.69, 1.07, 41.65], [-10.1, 4.78, 41.61], [-10.69, 3.82, 40.04], [-10.11, 1.99, 40.07], [-10.68, 1.07, 38.53], [-10.11, 4.75, 38.52], [-10.69, 3.82, 36.99], [-10.11, 2.0, 36.99], [-10.69, 1.07, 35.45], [-10.11, 4.75, 35.45], [-10.69, 3.82, 33.91], [-10.11, 2.0, 33.91], [-10.69, 1.07, 32.38], [-10.11, 4.75, 32.38], [-10.68, 3.83, 30.83], [-10.11, 2.0, 30.84], [-10.69, 1.08, 29.31], [-10.09, 4.77, 29.28], [-10.67, 3.85, 27.74], [-10.14, 2.01, 27.75], [-10.78, 1.1, 26.23], [-10.18, 4.8, 26.11], [-1.13, 1.8, 42.88], [-0.42, 0.2, 43.12], [-1.01, 4.75, 41.65], [-0.42, 2.94, 41.61], [-1.01, 1.98, 40.04], [-0.44, 0.16, 40.07], [-1.01, 4.74, 38.53], [-0.43, 2.92, 38.52], [-1.01, 1.99, 36.99], [-0.44, 0.16, 36.99], [-1.01, 4.74, 35.45], [-0.44, 2.91, 35.45], [-1.01, 1.99, 33.91], [-0.44, 0.16, 33.91], [-1.01, 4.74, 32.38], [-0.44, 2.91, 32.38], [-1.02, 1.98, 30.86], [-0.44, 0.16, 30.85], [-1.03, 4.72, 29.34], [-0.42, 2.91, 29.33], [-1.01, 1.95, 27.84], [-0.42, 0.15, 27.82], [-1.0, 4.67, 26.39], [-0.36, 2.93, 26.38], [-3.55, 3.63, 42.88], [-2.84, 2.03, 43.12], [-3.43, 1.07, 41.65], [-2.84, 4.78, 41.61], [-3.43, 3.82, 40.04], [-2.86, 1.99, 40.07], [-3.43, 1.07, 38.53], [-2.85, 4.75, 38.52], [-3.43, 3.82, 36.99], [-2.85, 2.0, 36.99], [-3.43, 1.07, 35.45], [-2.85, 4.75, 35.45], [-3.43, 3.82, 33.91], [-2.85, 2.0, 33.91], [-3.43, 1.07, 32.38], [-2.85, 4.75, 32.38], [-3.44, 3.81, 30.83], [-2.86, 1.98, 30.83], [-3.45, 1.04, 29.3], [-2.87, 4.72, 29.27], [-3.44, 3.76, 27.69], [-2.83, 1.96, 27.77], [-3.41, 0.93, 26.33], [-2.79, 4.68, 26.2]], "largest_force_eV_per_A": 0.066}, "notes_on_the_results": {"warnings": ["The slab of SiC carries a field, by which its levels are put 0.30 eV lower at the interface than in its middle. The values are less sure for that.", "Alone, the slab of SiC has states deep in its gap, as a face that isn't fully reconstructed does. Its bare levels, the dipole and the work may therefore be far from a real surface's, and so may the line-up where the crystals hardly bond.", "The joined cell has next to no gap in r²SCAN, so the offsets depend on how the states there are filled.", "The joined cell has rearranged, moving an atom of O in Ta₂O₅ by 1.6 Å, and another search could end elsewhere.", "The crystals have begun to react or mix, and the values include that. These atoms have lost at least half of their shortest bonds to their own crystal, and are bonded to the other: 1 O of Ta₂O₅ (from Ta to C)."]}, "run_times": ["structure search with the learned potential PET-MAD and D3 (270 atoms): 926 s on 16 vCPUs (AMD EPYC).", "r²SCAN+rVV10 potentials and edges of a bulk crystal in our DFT code, 2 runs (2 to 14 atoms): 6 to 9 s each on 16 vCPUs (Intel Xeon).", "HSE06 band edges of a bulk crystal in our DFT code, 2 runs (2 to 14 atoms): 8 to 10 s each on 16 vCPUs (AMD EPYC, Intel Xeon).", "r²SCAN+rVV10 relaxation of a slab in our DFT code, 3 runs (126 to 270 atoms): 172 to 1,459 s each on 16 vCPUs (Intel Xeon).", "r²SCAN+rVV10 single point of a slab in our DFT code, 3 runs (126 to 270 atoms): 50 to 331 s each on 16 vCPUs (Intel Xeon)."]}